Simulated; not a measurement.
{"formula": "Fr2Zr(PO4)2", "space_group": "P-3m1", "property": "band gap", "method": {"name": "HSE06, without phonons or spin–orbit coupling, but for the values that name the coupling", "program": "dft", "known_error": "In our tests on crystals other than halides to which it gave 4 to 6 eV, HSE06 missed 14 measured band gaps by 0.4 eV on average, nearly always too narrow, and 28 edges of absorption by as much, either way."}, "notes": ["The change that spin–orbit coupling makes to the gap is from HSE06 made self-consistent with it.", "The remaining notes are on the crystal's structure and ground state.", "Nearly all the compounds of Fr from which the hull is built are copies of like elements' compounds, so a missing competing phase is likelier than usual."], "values": {"band_gap_eV": 5.9, "gap_type": "indirect, but nearly direct", "valence_top_at": "L", "conduction_bottom_at": "Γ", "least_direct_gap_eV": 5.92, "least_direct_gap_at": "Γ", "band_gap_with_spin_orbit_eV": 5.88, "gap_type_with_spin_orbit": "direct, or nearly so", "least_direct_gap_with_spin_orbit_eV": 5.88}, "structure": {"cell": {"a": 5.478, "c": 9.646}, "sites": [["Fr", "2d", "1/3", "2/3", 0.342], ["Zr", "1a", 0, 0, 0], ["P", "2d", "1/3", "2/3", 0.8221], ["O", "2d", "1/3", "2/3", 0.6652], ["O", "6i", 0.1802, 0.8198, 0.877]], "relaxed_in": "r²SCAN", "starting_structure": "a guess, made by putting other elements into another crystal's structure, with its cell estimated from like compounds, by learned potentials and a fit to DFT's volumes"}, "ground_state": {"method": "r²SCAN", "program": "dft", "energy_above_hull_meV_per_atom": 0, "band_gap_eV": 4.76, "band_gap_with_spin_orbit_eV": 4.74, "magnetic_order": "none"}, "notes_on_the_results": {"notes": ["The remaining notes are on the crystal's structure and ground state.", "The crystal's relaxation began in space group P-3 with 13 atoms in the primitive cell, and ended within 0.03 Å of the higher symmetry of space group P-3m1."]}, "run_times": {"this_property": ["HSE06 single point with band energies, 2 runs (13 atoms, bands at 1 k-point): 6 s (18 k-points) and 25 s (32 k-points) on 16 vCPUs.", "HSE06+SOC single point with band energies (13 atoms, 18 k-points, bands at 1 k-point): 3.2 min on 32 vCPUs (Intel Xeon).", "Together these used 1.8 vCPU-hours."]}}